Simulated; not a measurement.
{"material": "Fm-3m YB₁₂(111) on R-3m Al₄C₃(0001)", "family": "metals on semiconductors and insulators", "design": {"substrate": "Al4C3", "film": "YB12", "fit": 1}, "method": "One abrupt interface between two stoichiometric slabs in vacuum, at 0 K, with the film strained to the substrate. Indices are on the axes of each space group's standard setting. Each crystal was relaxed beforehand in r²SCAN+rVV10 in VASP. The learned potential PET-MAD ranked its faces and endings, and with D3 chose the arrangement, and but for magnetic metals and some other magnets set the film's thinning and inner displacements and each slab's far face, which DFT holds as they are. r²SCAN+rVV10 in our DFT code (PAW, 480 eV, dipole correction) relaxed up to 6 Å on each side of the interface, and the same atoms of each slab alone, for up to three pairs of endings. The values are those of the pair with the highest work of separation less the cost of its two cuts, which is the potential's. That pair's bare film is then compared, by its shape, with a table, made once beforehand, of the substrates that this library's calculations relaxed for the same cut of its face. Here the most like of them lies clearly above the lowest in a cell that tiles this one, of those with no more paired anions. So the film is also started from that lowest slab, strained to fit, and relaxed and run in the same way as the search's. It ends 0.16 J/m² lower, so the work of separation, the film's bare levels and the dipole are that film's. Band edges are those of the unstrained bulk crystals in HSE06, plus any spin–orbit shift, lined up by the atoms' potentials in each slab's middle, and followed to the interface along any field there.", "check_against_measurements": {"summary": "The barriers were compared with published measurements on 249 pairs, whatever face was measured and with a pair's two barriers related by its measured gap, and were 0.45 eV off for electrons and 0.53 for holes (root mean square), with the largest misses on wide gaps. Their differences between two substrates under one metal beat predicting none, though for electrons only narrowly without the gaps of over 5 eV, but those between two metals on one substrate didn't: they were 0.44 eV off against 0.38, though 70% of those measured at 0.2 eV or more had the right sign. The works were compared with those of 62 pairs, mostly from liquid drops on ceramics or glass and then raised by 28% (the median by which the solid metals' calculated surface energies exceed their liquids' measured surface tensions), and were 0.76 J/m² too high on average, most of all on nitrides, SiC and diamond, and their differences were worse than predicting none (1.04 against 0.54 J/m²). The dipole is unchecked. Where two metals' barriers were calculated to differ by 0.65 eV or more, the measured difference was typically a third of that, so a ranking of metals is the calculation's, and may not hold in real contacts. The 25 electron barriers that were calculated at 0.6 eV or less, with 1.5 eV or more for holes, were 0.5 eV too low on average. About a fifth of the library was added after this comparison: most of its magnets, ordered alloys and semimetals, every crystal of over 24 atoms, and those with Pr, Nd or a noble gas. Eleven electron barriers with those metals, seven of them Cr's, were then 0.77 eV off, or 0.43 without Cr on BN, which was 2.2 eV too low. Three more were stopped unfinished.", "properties": {"electron barrier": {"bar": "missed, with an error in a change of substrate of 0.63 eV, against a bar of 0.40 and 1.31 for predicting no change", "least_change_taken_as_resolved": "0.65 eV"}, "hole barrier": {"bar": "missed, with an error in a change of substrate of 0.80 eV, against a bar of 0.40 and 1.71 for predicting no change", "least_change_taken_as_resolved": "0.8 eV"}}, "failed": {"a barrier's change between two metals on one substrate": "an error of 0.44 eV, against a bar of 0.40 and 0.38 for predicting no change", "work of separation": "an error in a change of 1.04 J/m², against a bar of 0.45 and 0.54 for predicting no change"}}, "known_limit": "Against measurements of liquid metals on crystals with a gap, this method's works of separation did worse than predicting no change. They are those of ideal, clean faces, and can be many times the measured ones, above all on diamond, SiC and nitrides. Our DFT code often warns that a k-mesh, which is shifted off Γ, lacks the crystal's symmetry. For 107 bulk crystals with that warning, the HSE06 gaps were within 0.1 eV of VASP's. Its effect on the slabs is untested.", "warnings": ["Nothing tests how far the two crystals would react in time, or whether this interface could be grown. Other faces, endings or oxygen contents can give very different values."], "caution": "Some of these results are doubtful; see the notes after them.", "substrate": {"formula": "Al4C3", "space_group": "R-3m", "lattice_lengths_A": [3.33, 3.33, 24.898], "face": "(0001)", "cells_in_the_ending": 1, "outer_planes_before_relaxing": "Al, C at 0.3 Å, Al at 2.2 Å", "on_the_relaxed_bare_face": "each element's outermost atom lies at a depth of 0.0 Å for Al and 0.2 Å for C", "hse06_gap_eV": 2.14, "r2scan_rvv10_gap_without_spin_orbit_coupling_eV": 1.67, "spin_orbit_coupling_included": false, "bare_ionisation_energy_eV": 4.65, "bare_electron_affinity_eV": 2.51}, "film": {"formula": "YB12", "space_group": "Fm-3m", "lattice_lengths_A": [7.488, 7.488, 7.488], "face": "(111)", "cells_in_the_ending": 1, "outer_planes_before_relaxing": "B₆, B₃ at 1.5 Å, Y at 2.2 Å, B₃ at 2.9 Å", "on_the_relaxed_bare_face": "each element's outermost atom lies at a depth of 0.0 Å for B and 2.6 Å for Y", "note": "The lattice lengths are the unstrained crystal's, and the bare levels the strained film's.", "bare_work_function_eV": 5.1}, "fit": "3 cells of YB₁₂(111) on 7 of Al₄C₃(0001), with [1-21] along [41-50], in 67.2 Å² and 264 atoms; the film is strained by −3.9% and −3.9% in the plane and +0.4% along its normal", "values": {"electron_barrier_eV": 1.05, "hole_barrier_eV": 1.1, "work_of_separation_J_per_m2": null, "shortest_distance_across_A": 1.71, "interface_dipole_eV": 1.54}, "standard_errors": {}, "definitions": {"electron_barrier_eV": "The substrate's conduction edge less the Fermi level.", "hole_barrier_eV": "The Fermi level less the substrate's valence edge.", "work_of_separation_J_per_m2": "The energy to part the interface into two relaxed slabs, with the film still strained.", "shortest_distance_across_A": "The shortest distance between an atom of the substrate and one of the film.", "interface_dipole_eV": "How far joining raises the film's levels against the substrate's, from where a common vacuum level puts them."}, "search": ["Al₄C₃ ends, before relaxing and in one cell of its face, in Al, C at 0.3 Å, Al at 2.2 Å", "YB₁₂ ends, before relaxing and in one cell of its face, in B₆, B₃ at 1.5 Å, Y at 2.2 Å, B₃ at 2.9 Å"], "other_endings": ["with YB₁₂ ending in B₃, Y at 0.7 Å, B₃ at 1.4 Å, B₆ at 2.9 Å, the search's own cells rank 0.25 J/m² behind in the same DFT, and that pair was taken no further"], "bonding": "shortest distance across 1.71 Å (B–C, the film's atom first); contacts within 1.17 times their covalent radii and 0.7 Å of both atoms' shortest: B–C 7.4 per nm² at 1.71–1.82 Å, B–Al 26.8 per nm² at 2.16–2.37 Å", "structure": {"cell_A": [[-1.665, 8.653, 0.0], [-6.661, -5.768, 0.0], [0.0, 0.0, 50.4]], "symbols": "Al C Al C Al C Al Al C Al C Al C Al Al C Al C Al C Al Al C Al C Al C Al Al C Al C Al C Al Al C Al C Al C Al Al C Al C Al C Al Al C Al C Al C Al Al C Al C Al C Al Al C Al C Al C Al Al C Al C Al C Al Al C Al C Al C Al Al C Al C Al C Al Al C Al C Al C Al Al C Al C Al C Al Al C Al C Al C Al Al C Al C Al C Al Al C Al C Al C Al Al C Al C Al C Al Al C Al C Al C Al Al C Al C Al C Al B B B Y B B B B B B B B B B B B Y B B B B B B B B B B B B Y B B B B B B B B B B B B Y B B B B B B B B B B B B Y B B B B B B B B B B B B Y B B B B B B B B B B B B Y B B B B B B B B B B B B Y B B B B B B B B B B B B Y B B B B B B B B B", "substrate_atoms": 147, "positions_from_the_learned_potential_A": [[-5.0, -0.97, 7.03], [-5.0, -2.89, 7.26], [-4.99, -2.89, 9.2], [-5.0, -0.96, 10.21], [-3.33, -1.93, 11.19], [-3.33, -1.92, 13.1], [-5.0, -0.96, 13.44], [-3.33, -1.92, 15.26], [-5.0, -0.96, 15.6], [-5.0, -0.96, 17.51], [-3.33, -1.92, 18.5], [-3.33, -0.0, 19.49], [-3.33, -0.0, 21.4], [-3.33, -1.92, 21.74], [-3.33, 5.77, 23.56], [-3.33, -1.92, 23.89], [-3.34, -1.88, 25.81], [-5.04, -2.86, 26.78], [-5.01, -0.94, 27.84], [-4.97, -0.94, 29.78], [-6.57, 0.16, 30.2], [-6.66, 1.92, 7.03], [-6.66, -0.01, 7.26], [-6.66, -0.0, 9.2], [-6.66, 1.92, 10.21], [-4.99, 0.96, 11.19], [-5.0, 0.96, 13.1], [-6.66, 1.92, 13.44], [-5.0, 0.96, 15.26], [-6.66, 1.92, 15.6], [-6.66, 1.92, 17.51], [-5.0, 0.96, 18.5], [-5.0, 2.88, 19.49], [-5.0, 2.88, 21.4], [-5.0, 0.96, 21.74], [-3.33, 0.0, 23.56], [-5.0, 0.96, 23.89], [-4.95, 0.97, 25.8], [-6.68, -0.03, 26.81], [-6.65, 1.92, 27.65], [-6.66, 1.92, 29.5], [-8.24, 2.77, 30.15], [-3.33, 1.92, 7.03], [-3.33, -0.01, 7.26], [-3.33, -0.0, 9.2], [-3.33, 1.92, 10.21], [-1.66, 0.96, 11.19], [-1.67, 0.96, 13.1], [-3.33, 1.92, 13.44], [-1.67, 0.96, 15.26], [-3.33, 1.92, 15.6], [-3.33, 1.92, 17.51], [-1.67, 0.96, 18.5], [-1.67, 2.88, 19.49], [-1.67, 2.88, 21.4], [-1.67, 0.96, 21.74], [-0.0, 0.0, 23.56], [-1.67, 0.96, 23.89], [-1.67, 0.97, 25.82], [-3.32, 0.03, 26.88], [-3.35, 1.99, 27.87], [-3.28, 1.95, 29.91], [-5.18, 2.96, 30.08], [-5.0, 4.8, 7.03], [-5.0, 2.88, 7.26], [-4.99, 2.88, 9.2], [-5.0, 4.8, 10.21], [-3.33, 3.84, 11.19], [-3.33, 3.85, 13.1], [-5.0, 4.81, 13.44], [-3.33, 3.85, 15.26], [-5.0, 4.81, 15.6], [-5.0, 4.81, 17.51], [-3.33, 3.85, 18.5], [-3.33, 5.77, 19.49], [-3.33, 5.77, 21.4], [-3.33, 3.85, 21.74], [-1.67, 2.88, 23.56], [-3.33, 3.85, 23.89], [-3.29, 3.83, 25.8], [-4.96, 2.86, 26.72], [-5.03, 4.78, 27.6], [-5.06, 4.75, 29.43], [-4.93, -2.93, 30.08], [-6.66, -3.85, 7.03], [-1.67, 8.65, 7.26], [-8.32, 2.88, 9.2], [-6.66, -3.85, 10.21], [-6.66, 3.84, 11.19], [-6.66, 3.85, 13.1], [-6.66, -3.85, 13.44], [-6.66, 3.85, 15.26], [-6.66, -3.85, 15.6], [-6.66, -3.85, 17.51], [-6.66, 3.85, 18.5], [-5.0, -2.88, 19.49], [-5.0, -2.88, 21.4], [-6.66, 3.85, 21.74], [-5.0, 2.88, 23.56], [-6.66, 3.85, 23.89], [-6.72, 3.86, 25.77], [-0.02, 0.02, 26.76], [-6.66, -3.87, 27.83], [-6.64, -3.88, 29.77], [-1.58, 2.92, 30.02], [-1.67, 4.8, 7.03], [-1.67, 2.88, 7.26], [-1.66, 2.88, 9.2], [-1.67, 4.8, 10.21], [-6.66, -1.93, 11.19], [-6.66, -1.92, 13.1], [-1.67, 4.81, 13.44], [-6.66, -1.92, 15.26], [-1.67, 4.81, 15.6], [-1.67, 4.81, 17.51], [-6.66, -1.92, 18.5], [-6.66, -0.0, 19.49], [-6.66, -0.0, 21.4], [-6.66, -1.92, 21.74], [-5.0, -2.88, 23.56], [-6.66, -1.92, 23.89], [-6.66, -1.91, 25.81], [-1.68, 2.9, 26.88], [-1.65, 4.84, 27.88], [-1.75, 4.84, 29.95], [-3.54, 5.73, 29.94], [-1.67, -0.97, 7.03], [-3.33, 5.76, 7.26], [-3.33, 5.76, 9.2], [-1.67, -0.96, 10.21], [-1.66, 6.73, 11.19], [-1.67, 6.73, 13.1], [-1.67, -0.96, 13.44], [-1.67, 6.73, 15.26], [-1.67, -0.96, 15.6], [-1.67, -0.96, 17.51], [-1.67, 6.73, 18.5], [-0.0, -0.0, 19.49], [-0.0, -0.0, 21.4], [-1.67, 6.73, 21.74], [-6.66, 0.0, 23.56], [-1.67, 6.73, 23.89], [-1.69, 6.69, 25.79], [-3.29, 5.77, 26.8], [-1.61, -0.98, 27.8], [-1.63, -1.01, 29.73], [-3.26, -0.02, 29.95], [-3.04, 5.28, 43.37], [-2.52, 6.78, 43.37], [-1.48, 5.58, 43.37], [-3.45, -1.8, 42.8], [-3.82, 4.6, 42.07], [-4.38, 3.0, 42.08], [-5.49, 4.28, 42.08], [-1.25, 4.6, 40.63], [-2.87, 4.28, 40.62], [-7.35, 0.46, 40.63], [-1.76, 7.47, 40.63], [-3.99, 5.59, 40.62], [-1.79, -1.51, 40.62], [-5.32, 3.3, 39.17], [-4.75, 4.94, 39.17], [-3.61, 3.63, 39.17], [-2.34, 5.88, 38.47], [-6.02, 2.69, 37.76], [-3.26, -2.8, 37.76], [-2.73, 3.33, 37.76], [-1.81, 7.48, 36.3], [-1.76, -1.49, 36.3], [-2.91, 4.3, 36.3], [-3.99, 5.54, 36.3], [-6.21, 3.66, 36.3], [-4.01, -3.43, 36.3], [-7.5, 1.36, 34.92], [-1.99, 3.99, 34.71], [-2.48, -2.05, 34.82], [-4.55, 3.98, 34.2], [-1.54, 6.57, 33.57], [-2.14, 4.96, 33.13], [-3.19, 6.38, 33.39], [-3.87, 5.6, 32.06], [-5.53, 5.29, 32.04], [-5.03, 2.41, 32.19], [-6.17, 3.71, 32.21], [-3.47, 2.74, 31.43], [-2.82, 4.33, 31.49], [-4.7, 0.48, 43.37], [-4.18, 1.97, 43.37], [-3.15, 0.78, 43.37], [-6.78, 2.04, 42.8], [-5.49, -0.2, 42.07], [-6.05, -1.81, 42.08], [-7.16, -0.52, 42.08], [-2.92, -0.21, 40.63], [-4.53, -0.52, 40.62], [-2.35, 1.42, 40.63], [-3.43, 2.66, 40.63], [-5.66, 0.78, 40.62], [-5.12, 2.33, 40.62], [-6.99, -1.5, 39.17], [-6.42, 0.14, 39.17], [-5.28, -1.18, 39.17], [-4.0, 1.07, 38.47], [-1.03, 3.65, 37.76], [-6.59, 1.05, 37.76], [-4.4, -1.48, 37.76], [-3.47, 2.68, 36.3], [-5.09, 2.36, 36.3], [-4.57, -0.51, 36.3], [-5.65, 0.74, 36.3], [-1.22, 4.62, 36.3], [-7.34, 0.41, 36.3], [-2.56, 2.34, 34.69], [-3.72, -0.83, 34.82], [-5.81, 1.73, 34.9], [-6.23, -0.87, 34.17], [-3.29, 1.74, 33.09], [-3.96, 0.07, 33.36], [-4.96, 1.43, 33.53], [-5.63, 0.73, 32.17], [-7.32, 0.44, 32.21], [-6.71, -2.42, 31.84], [-1.11, 4.64, 31.54], [-5.07, -2.21, 32.09], [-4.65, -0.57, 31.57], [-6.37, -4.33, 43.37], [-5.85, -2.83, 43.37], [-4.81, -4.03, 43.37], [-1.79, 3.0, 42.8], [-0.49, 0.76, 42.07], [-1.05, -0.85, 42.08], [-2.16, 0.44, 42.08], [-6.25, 3.63, 40.63], [-6.2, -5.33, 40.62], [-4.02, -3.39, 40.63], [-5.1, -2.14, 40.63], [-0.66, 1.74, 40.62], [-6.79, -2.47, 40.62], [-1.99, -0.54, 39.17], [-1.42, 1.1, 39.17], [-0.28, -0.21, 39.17], [-5.67, -3.73, 38.47], [-2.69, -1.15, 37.76], [-1.6, 2.01, 37.76], [-7.73, 2.36, 37.76], [-5.14, -2.13, 36.3], [-6.76, -2.45, 36.3], [-6.24, -5.32, 36.3], [-0.66, 1.7, 36.3], [-2.88, -0.19, 36.3], [-2.35, 1.37, 36.3], [-4.16, -2.51, 34.87], [-6.98, 2.99, 34.93], [-0.86, 2.65, 34.74], [-1.25, 0.12, 34.19], [-4.84, -3.19, 33.5], [-5.49, -4.75, 33.6], [-6.59, -3.51, 33.25], [-0.59, 1.69, 31.42], [-2.35, 1.42, 31.47], [-1.75, -1.32, 31.59], [-2.95, -0.12, 32.04], [-1.8, 7.53, 32.21], [-6.24, -5.28, 32.23]], "relaxed_positions_A": [[-5.0, -0.97, 7.03], [-5.0, -2.89, 7.26], [-4.99, -2.89, 9.2], [-5.0, -0.96, 10.21], [-3.33, -1.93, 11.19], [-3.33, -1.92, 13.1], [-5.0, -0.96, 13.44], [-3.33, -1.92, 15.26], [-5.0, -0.96, 15.6], [-5.0, -0.96, 17.51], [-3.33, -1.92, 18.5], [-3.33, 0.0, 19.49], [-3.33, 0.0, 21.4], [-3.33, -1.92, 21.74], [-3.33, 5.77, 23.56], [-3.33, -1.92, 23.89], [-3.36, -1.9, 25.81], [-5.03, -2.86, 26.81], [-5.0, -0.93, 27.88], [-4.95, -0.93, 29.82], [-6.61, 0.15, 30.21], [-6.66, 1.92, 7.03], [-6.66, -0.01, 7.26], [-6.66, -0.0, 9.2], [-6.66, 1.92, 10.21], [-4.99, 0.96, 11.19], [-5.0, 0.96, 13.1], [-6.66, 1.92, 13.44], [-5.0, 0.96, 15.26], [-6.66, 1.92, 15.6], [-6.66, 1.92, 17.51], [-5.0, 0.96, 18.5], [-5.0, 2.88, 19.49], [-5.0, 2.88, 21.4], [-5.0, 0.96, 21.74], [-3.33, 0.0, 23.56], [-5.0, 0.96, 23.89], [-4.95, 0.97, 25.81], [-6.66, -0.02, 26.81], [-6.65, 1.93, 27.71], [-6.65, 1.94, 29.57], [-8.29, 2.77, 30.14], [-3.33, 1.92, 7.03], [-3.33, -0.01, 7.26], [-3.33, -0.0, 9.2], [-3.33, 1.92, 10.21], [-1.66, 0.96, 11.19], [-1.67, 0.96, 13.1], [-3.33, 1.92, 13.44], [-1.67, 0.96, 15.26], [-3.33, 1.92, 15.6], [-3.33, 1.92, 17.51], [-1.67, 0.96, 18.5], [-1.67, 2.88, 19.49], [-1.67, 2.88, 21.4], [-1.67, 0.96, 21.74], [0.0, 0.0, 23.56], [-1.67, 0.96, 23.89], [-1.68, 1.0, 25.82], [-3.35, 0.03, 26.85], [-3.37, 1.98, 27.92], [-3.28, 1.95, 29.99], [-5.19, 3.01, 30.17], [-5.0, 4.8, 7.03], [-5.0, 2.88, 7.26], [-4.99, 2.88, 9.2], [-5.0, 4.8, 10.21], [-3.33, 3.84, 11.19], [-3.33, 3.85, 13.1], [-5.0, 4.81, 13.44], [-3.33, 3.85, 15.26], [-5.0, 4.81, 15.6], [-5.0, 4.81, 17.51], [-3.33, 3.85, 18.5], [-3.33, 5.77, 19.49], [-3.33, 5.77, 21.4], [-3.33, 3.85, 21.74], [-1.67, 2.88, 23.56], [-3.33, 3.85, 23.89], [-3.31, 3.83, 25.81], [-4.97, 2.87, 26.76], [-5.0, 4.8, 27.68], [-5.0, 4.81, 29.52], [-4.92, -2.93, 30.16], [-6.66, -3.85, 7.03], [-1.67, 8.65, 7.26], [-8.32, 2.88, 9.2], [-6.66, -3.85, 10.21], [-6.66, 3.84, 11.19], [-6.66, 3.85, 13.1], [-6.66, -3.85, 13.44], [-6.66, 3.85, 15.26], [-6.66, -3.85, 15.6], [-6.66, -3.85, 17.51], [-6.66, 3.85, 18.5], [-5.0, -2.88, 19.49], [-5.0, -2.88, 21.4], [-6.66, 3.85, 21.74], [-5.0, 2.88, 23.56], [-6.66, 3.85, 23.89], [-6.71, 3.86, 25.79], [-0.0, 0.04, 26.75], [-6.67, -3.87, 27.86], [-6.66, -3.86, 29.81], [-1.62, 2.96, 30.0], [-1.67, 4.8, 7.03], [-1.67, 2.88, 7.26], [-1.66, 2.88, 9.2], [-1.67, 4.8, 10.21], [-6.66, -1.93, 11.19], [-6.66, -1.92, 13.1], [-1.67, 4.81, 13.44], [-6.66, -1.92, 15.26], [-1.67, 4.81, 15.6], [-1.67, 4.81, 17.51], [-6.66, -1.92, 18.5], [-6.66, 0.0, 19.49], [-6.66, 0.0, 21.4], [-6.66, -1.92, 21.74], [-5.0, -2.88, 23.56], [-6.66, -1.92, 23.89], [-6.65, -1.9, 25.83], [-1.69, 2.89, 26.9], [-1.67, 4.86, 27.85], [-1.64, 4.88, 29.79], [-3.43, 5.8, 30.1], [-1.67, -0.97, 7.03], [-3.33, 5.76, 7.26], [-3.33, 5.76, 9.2], [-1.67, -0.96, 10.21], [-1.66, 6.73, 11.19], [-1.67, 6.73, 13.1], [-1.67, -0.96, 13.44], [-1.67, 6.73, 15.26], [-1.67, -0.96, 15.6], [-1.67, -0.96, 17.51], [-1.67, 6.73, 18.5], [0.0, 0.0, 19.49], [0.0, 0.0, 21.4], [-1.67, 6.73, 21.74], [-6.66, 0.0, 23.56], [-1.67, 6.73, 23.89], [-1.66, 6.69, 25.78], [-3.3, 5.76, 26.73], [-1.62, -0.98, 27.68], [-1.58, -0.99, 29.54], [-3.17, -0.1, 30.01], [-3.2, 5.16, 43.56], [-2.68, 6.66, 43.57], [-1.65, 5.46, 43.57], [-3.62, -1.93, 43.0], [-3.98, 4.48, 42.27], [-4.55, 2.88, 42.28], [-5.65, 4.16, 42.28], [-1.42, 4.47, 40.82], [-3.03, 4.16, 40.82], [-7.51, 0.34, 40.83], [-1.93, 7.35, 40.83], [-4.16, 5.46, 40.82], [-1.95, -1.63, 40.82], [-5.48, 3.18, 39.36], [-4.92, 4.82, 39.37], [-3.78, 3.51, 39.37], [-2.5, 5.76, 38.67], [-6.19, 2.57, 37.96], [-3.43, -2.92, 37.96], [-2.9, 3.2, 37.96], [-1.97, 7.36, 36.5], [-1.93, -1.61, 36.5], [-3.07, 4.18, 36.5], [-4.15, 5.42, 36.5], [-6.38, 3.54, 36.49], [-4.18, -3.55, 36.49], [-7.67, 1.26, 35.11], [-2.13, 3.85, 34.94], [-2.66, -2.21, 35.05], [-4.72, 3.87, 34.35], [-1.7, 6.42, 33.76], [-2.26, 4.85, 33.43], [-3.38, 6.2, 33.68], [-4.12, 5.54, 32.23], [-5.79, 5.23, 32.21], [-5.21, 2.31, 32.28], [-6.32, 3.6, 32.31], [-3.61, 2.63, 31.59], [-3.13, 4.23, 31.94], [-4.87, 0.35, 43.56], [-4.35, 1.85, 43.57], [-3.31, 0.66, 43.57], [-6.95, 1.92, 43.0], [-5.65, -0.33, 42.27], [-6.21, -1.93, 42.28], [-7.32, -0.65, 42.28], [-3.08, -0.33, 40.82], [-4.7, -0.64, 40.82], [-2.52, 1.3, 40.83], [-3.59, 2.54, 40.83], [-5.82, 0.66, 40.82], [-5.29, 2.21, 40.82], [-7.15, -1.63, 39.36], [-6.58, 0.01, 39.37], [-5.44, -1.3, 39.37], [-4.17, 0.95, 38.67], [-1.19, 3.53, 37.96], [-6.76, 0.93, 37.96], [-4.56, -1.6, 37.96], [-3.64, 2.55, 36.5], [-5.26, 2.24, 36.5], [-4.74, -0.63, 36.5], [-5.82, 0.61, 36.5], [-1.38, 4.5, 36.49], [-7.51, 0.29, 36.49], [-2.72, 2.2, 34.89], [-3.87, -0.95, 35.0], [-5.97, 1.61, 35.08], [-6.39, -0.96, 34.42], [-3.4, 1.55, 33.18], [-4.13, -0.09, 33.47], [-5.14, 1.3, 33.65], [-5.81, 0.51, 32.29], [-7.53, 0.27, 32.37], [-6.94, -2.44, 31.93], [-1.41, 4.56, 31.46], [-5.31, -2.26, 32.28], [-4.77, -0.57, 31.48], [-6.53, -4.45, 43.56], [-6.01, -2.95, 43.57], [-4.98, -4.15, 43.57], [-1.95, 2.88, 43.0], [-0.65, 0.64, 42.27], [-1.22, -0.97, 42.28], [-2.32, 0.32, 42.28], [-6.41, 3.51, 40.82], [-6.36, -5.45, 40.82], [-4.18, -3.51, 40.83], [-5.26, -2.26, 40.83], [-0.83, 1.62, 40.82], [-6.95, -2.59, 40.82], [-2.15, -0.66, 39.36], [-1.59, 0.98, 39.37], [-0.45, -0.34, 39.37], [-5.83, -3.85, 38.67], [-2.86, -1.27, 37.96], [-1.76, 1.89, 37.96], [-7.89, 2.24, 37.96], [-5.3, -2.25, 36.5], [-6.92, -2.57, 36.5], [-6.4, -5.44, 36.5], [-0.82, 1.58, 36.5], [-3.05, -0.31, 36.49], [-2.51, 1.25, 36.49], [-4.36, -2.61, 35.07], [-7.14, 2.9, 35.1], [-1.01, 2.51, 34.92], [-1.4, -0.02, 34.38], [-5.06, -3.24, 33.68], [-5.67, -4.84, 33.72], [-6.78, -3.58, 33.37], [-0.69, 1.62, 31.47], [-2.45, 1.35, 31.49], [-1.95, -1.47, 32.16], [-3.03, -0.17, 32.16], [-1.94, 7.42, 32.34], [-6.41, -5.37, 32.32]], "largest_force_eV_per_A": 0.076}, "notes_on_the_results": {"warnings": ["The joined cell is the search's own, and wasn't started again from the lower bare film, so it may not be the lowest. A lower one would have a higher work, and could have another line-up and dipole.", "The comparison with measurements had each search's own bare slabs and joined cell, so it doesn't test a work that is found this way."], "why_null": "Values of work_of_separation_J_per_m2 that aren't known to be sound are left out."}, "run_times": ["structure search with the learned potential PET-MAD and D3 (264 atoms): 1,034 s on 16 vCPUs (AMD EPYC).", "r²SCAN+rVV10 potentials and edges of a bulk crystal in our DFT code (7 atoms): 5 s on 16 vCPUs (AMD EPYC).", "HSE06 band edges of a bulk crystal in our DFT code (7 atoms): 17 s on 16 vCPUs (AMD EPYC).", "r²SCAN+rVV10 relaxation of a slab in our DFT code, 6 runs (117 to 264 atoms): 28 to 903 s each on 16 vCPUs (AMD EPYC, Intel Xeon).", "r²SCAN+rVV10 single point of a slab in our DFT code, 5 runs (117 to 264 atoms): 36 to 729 s each on 16 vCPUs (AMD EPYC, Intel Xeon).", "r²SCAN+rVV10 relaxation of the film that starts from the table's slab in our DFT code (117 atoms): 79 s on 16 vCPUs (Intel Xeon).", "r²SCAN+rVV10 single point of the film that starts from the table's slab in our DFT code (117 atoms): 96 s on 16 vCPUs (Intel Xeon).", "HSE06 band edges of Al₄C₃, at listed points and over the zone, in our DFT code (7 atoms): 10 s on 16 vCPUs (AMD EPYC)."]}